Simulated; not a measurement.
{"property": "how strain changes a point defect's energies", "host": "wurtzite ZnO", "formula": "ZnO", "defect": "Rh on a site of Zn", "symbol": "Rh_Zn", "method": "Plane-wave PAW DFT, in a supercell of 300 sites with one k-point at Γ, Gaussian smearing of 0.01 eV and no symmetry, at 0 K and without vibrations, dispersion or spin–orbit coupling. Each charge starts from its own lowest site, structure and spin, which a search of many sites, rebonded shapes and random moves had found in r²SCAN and HSE06, without strain. HSE06 relaxed the atoms to 0.005 eV/Å without strain, and to 0.01 at each strain of the series. DD-r²SCAN and r²SCAN each moved the atoms again, without strain. Each method has its own lattice and elastic constants, and its cutoff's middle is 510 eV in HSE06, 570 eV in DD-r²SCAN and 570 eV in r²SCAN. DD-r²SCAN is a dielectric-dependent global hybrid on r²SCAN, whose 23.1% of exact exchange is the inverse of r²SCAN's optical permittivity. Each relaxed cell was searched for lower electronic states, with an open shell's net spin held. A strained one starts from the unstrained structure and magnetic order, so another form may come lower under strain. Dipoles come from the stress less the perfect supercell's, averaged over the defect's own symmetry. Charged formation energies have Kumagai and Oba's correction, with r²SCAN's static permittivity and its slope in the strain. Their dipoles take the band edge's own slope, in place of the program's estimated offset.", "known_error": "Against measurements, and as a share of their mean size, HSE06 missed the volumes of 12 dopants in Si, Ge, GaAs and diamond by 20% on average, the pressure shifts of 16 levels in Si, Ge, GaAs and InP by 19%, and the traceless dipoles of 6 defects in Si and diamond by 26%, with every clear sign right. Most of those levels' shifts are largely the band's own. No other host was checked, and so no oxide or nitride.", "definitions": "Strain and stress are positive in tension. The conventional cell's a lies along x and its b in the plane of x and y, and tensors are listed as xx, yy, zz, yz, xz and xy. The elastic dipole is minus the formation energy's slope in the strain, with the atoms' chemical potentials fixed. The relaxation volume is that energy's slope in the pressure, where 1 Å³ is 6.24 meV/GPa. It's the crystal's change of volume at a fixed number of sites. An atom's listed neighbours are only its nearest, and may leave out bonds that are over about a tenth longer. A charged defect's values depend on where its electrons go, and have the Fermi level tied to the valence band's top unless they name the conduction band. Where a strain splits either edge, dipoles and slopes take its mean, while the series takes the highest valence state and the lowest conduction one. Under biaxial strain the crystal is a film on the named plane with a free face, and under uniaxial stress a bar along the named direction with free sides, both by linear elasticity. Slopes are for the printed orientation under each equivalent plane or direction. The series takes at each sign the one that lowers the energy most, as if the defect could turn. Each charge is oriented and turned by itself, so the difference of two charges' printed slopes needn't be a level's. The values hold only for the printed form and its copies under the host's symmetry. Any form on an unlike site or along an unlike bond (basal instead of along c, or the reverse) wasn't strained, though it can lie close in energy and have slopes of the other sign.", "notes": [], "host_crystal": {"space_group": "P6_3mc", "a_b_c_Å": {"HSE06": [3.249, 3.249, 5.221], "DD-r²SCAN": [3.226, 3.226, 5.176], "r²SCAN": [3.236, 3.236, 5.211]}, "volume_per_atom_Å3": {"HSE06": 11.94, "DD-r²SCAN": 11.66, "r²SCAN": 11.81}, "bulk_modulus_GPa": {"HSE06": 145, "DD-r²SCAN": 158, "r²SCAN": 150}, "elastic_constants_in_HSE06_GPa": {"C11": 213, "C12": 121, "C13": 105, "C33": 219, "C44": 43, "C66": 46}, "band_gap_eV": {"HSE06": 2.52, "DD-r²SCAN": 3.41, "r²SCAN": 1.26}, "gap_under_pressure_meV_per_GPa": {"HSE06": 16.1, "DD-r²SCAN": 15.4, "r²SCAN": 10.3}, "dipole_to_add_per_unit_charge_for_the_conduction_band_in_HSE06_eV": [1.6, 1.6, 3.6, 0.0, 0.0, 0.0]}, "states": [{"charge": 2, "net_spin_μB": 1, "structure_in_HSE06": {"point_group_within_0.04_Å": "m", "in_words": "One Rh has 5 O at 1.90 to 2.06 Å, and lies 0.32 Å from a site of Zn, which in the perfect crystal has 4 neighbours at a mean 1.98 Å. The host's other largest moves are O by 0.87 Å and Zn by 0.46 Å. The largest moments, in μB, are 0.62 on Rh, 0.12 on O and 0.12 on O.", "nearest_atoms_Å": ["Rh 0.00 0.00 0.00", "O 1.63 0.94 -0.19", "O -1.57 1.11 -0.20", "O 0.18 -1.91 -0.20", "O 0.02 0.01 -2.05", "O 0.04 0.02 2.06", "Zn 0.07 0.04 -5.37"]}, "Bader_charges_and_volumes_in_HSE06": "Rh +1.59 e and 12.8 Å³; the perfect host's O -1.31 e and 13.4 Å³; the perfect host's Zn +1.31 e and 10.4 Å³", "elastic_dipole_eV": {"HSE06": [10.1, 12.8, 5.5, 0.1, 0.2, -2.3], "DD-r²SCAN": [10.8, 13.5, 5.4, 0.1, 0.2, -2.4], "r²SCAN": [10.9, 13.3, 6.1, 0.1, 0.1, -2.2]}, "relaxation_volume_Å3": {"HSE06": 10.3, "DD-r²SCAN": 9.9, "r²SCAN": 10.7}, "relaxation_volume_with_the_Fermi_level_at_the_conduction_band_Å3": {"HSE06": 15.5, "DD-r²SCAN": 14.8, "r²SCAN": 14.0}, "slopes_of_the_formation_energy": {"meV_per_%_of_biaxial_strain": {"(0 0 1)": {"HSE06": -177, "DD-r²SCAN": -188, "r²SCAN": -181}}, "meV_per_%_of_strain_under_uniaxial_stress": {"[1 0 0], [1 1 0]": {"HSE06": -31, "DD-r²SCAN": -31, "r²SCAN": -29}, "[0 1 0]": {"HSE06": -89, "DD-r²SCAN": -91, "r²SCAN": -84}}}}, {"charge": 1, "net_spin_μB": 2, "structure_in_HSE06": {"point_group_within_0.04_Å": "3m", "in_words": "One Rh has 5 O at 2.04 to 2.08 Å, and lies 0.30 Å from a site of Zn, which in the perfect crystal has 4 neighbours at a mean 1.98 Å. The host's other largest moves are O by 0.86 Å and Zn by 0.43 Å. The largest moments, in μB, are 1.43 on Rh, 0.16 on O, 0.16 on O and 0.16 on O.", "nearest_atoms_Å": ["Rh 0.00 0.00 0.00", "O 1.76 1.02 -0.24", "O -1.76 1.02 -0.24", "O 0.00 -2.03 -0.24", "O 0.00 0.00 2.08", "O 0.00 0.00 -2.08", "Zn 0.00 0.00 -5.35"]}, "Bader_charges_and_volumes_in_HSE06": "Rh +1.38 e and 14.2 Å³", "elastic_dipole_eV": {"HSE06": [9.9, 9.9, 3.2, 0.0, 0.0, 0.0], "DD-r²SCAN": [10.6, 10.6, 2.9, 0.0, 0.0, 0.0], "r²SCAN": [10.5, 10.5, 3.4, 0.0, 0.0, 0.0]}, "relaxation_volume_Å3": {"HSE06": 8.3, "DD-r²SCAN": 8.0, "r²SCAN": 8.6}, "relaxation_volume_with_the_Fermi_level_at_the_conduction_band_Å3": {"HSE06": 10.9, "DD-r²SCAN": 10.5, "r²SCAN": 10.2}, "slopes_of_the_formation_energy": {"meV_per_%_of_biaxial_strain": {"(0 0 1)": {"HSE06": -168, "DD-r²SCAN": -183, "r²SCAN": -175}}, "meV_per_%_of_strain_under_uniaxial_stress": {"[1 0 0], [1 1 0], [0 1 0]": {"HSE06": -47, "DD-r²SCAN": -50, "r²SCAN": -46}}}}, {"charge": 0, "net_spin_μB": 3, "structure_in_HSE06": {"point_group_within_0.04_Å": "3m", "in_words": "One Rh has 4 O at 2.12 to 2.15 Å, and lies on a site of Zn, which in the perfect crystal has 4 neighbours at a mean 1.98 Å. The largest moments, in μB, are 2.31 on Rh, 0.14 on O, 0.14 on O and 0.14 on O.", "nearest_atoms_Å": ["Rh 0.00 0.00 0.00", "O 1.75 -1.01 -0.66", "O -1.75 -1.01 -0.66", "O 0.00 2.02 -0.66", "O 0.00 0.00 2.15"]}, "Bader_charges_and_volumes_in_HSE06": "Rh +1.07 e and 17.1 Å³", "elastic_dipole_eV": {"HSE06": [5.2, 5.2, 5.0, 0.0, 0.0, 0.0], "DD-r²SCAN": [5.9, 5.9, 5.5, 0.0, 0.0, 0.0], "r²SCAN": [5.3, 5.3, 5.2, 0.0, 0.0, 0.0]}, "relaxation_volume_Å3": {"HSE06": 5.6, "DD-r²SCAN": 5.8, "r²SCAN": 5.6}, "slopes_of_the_formation_energy": {"meV_per_%_of_biaxial_strain": {"(0 0 1)": {"HSE06": -56, "DD-r²SCAN": -61, "r²SCAN": -53}}, "meV_per_%_of_strain_under_uniaxial_stress": {"[1 0 0], [1 1 0], [0 1 0]": {"HSE06": -16, "DD-r²SCAN": -17, "r²SCAN": -14}}}}], "levels": [{"transition": "(+2/+1)", "above_the_valence_band_eV": {"HSE06": 0.75, "DD-r²SCAN": 0.99, "r²SCAN": 0.12}, "growth_of_its_distance_from_the_valence_band_meV_per_GPa": {"HSE06": -12, "DD-r²SCAN": -12, "r²SCAN": -13}, "growth_of_its_distance_from_the_conduction_band_meV_per_GPa": {"HSE06": 29, "DD-r²SCAN": 27, "r²SCAN": 23}}, {"transition": "(+1/0)", "above_the_valence_band_eV": {"HSE06": 1.44, "DD-r²SCAN": 1.57, "r²SCAN": 0.6}, "growth_of_its_distance_from_the_valence_band_meV_per_GPa": {"HSE06": -17, "DD-r²SCAN": -13, "r²SCAN": -19}, "growth_of_its_distance_from_the_conduction_band_meV_per_GPa": {"HSE06": 33, "DD-r²SCAN": 29, "r²SCAN": 29}}], "agreement_of_the_methods": "Each of the defect's volumes and slopes has 3 methods. Of the 16 that aren't close to zero, they agree on every sign, and their range is a median 8% of the largest size. They agree on the order of the charges' volumes.", "series_in_HSE06": {"hydrostatic_pressure": {"volume_change_%": [-1.5, 0.0, 1.5], "pressure_GPa": [2.25, 0.0, -2.1], "band_gap_eV": [2.559, 2.524, 2.489], "charge_+2": {"change_in_formation_energy_meV": [138, 0, -139], "the_same_at_the_conduction_band_meV": [208, 0, -209], "mean_distance_from_Rh_to_its_5_nearest_O_Å": [1.97, 1.974, 1.979]}, "charge_+1": {"change_in_formation_energy_meV": [113, 0, -113], "the_same_at_the_conduction_band_meV": [148, 0, -148], "mean_distance_from_Rh_to_its_5_nearest_O_Å": [2.052, 2.058, 2.064]}, "charge_0": {"change_in_formation_energy_meV": [78, 0, -75], "mean_distance_from_Rh_to_its_4_nearest_O_Å": [2.119, 2.127, 2.136]}, "(+2/+1)_above_the_valence_band_eV": [0.726, 0.751, 0.777], "(+1/0)_above_the_valence_band_eV": [1.409, 1.443, 1.481]}, "biaxial_strain_on_(0 0 1)": {"strain_%": [-2.0, -1.0, 0.0, 1.0, 2.0], "stress_GPa": [-4.88, -2.39, 0.0, 2.27, 4.43], "volume_change_per_unit_strain": 1.04, "band_gap_eV": [2.508, 2.519, 2.524, 2.523, 2.516], "rise_of_the_valence_top_beyond_its_mean_slope_meV": [2, 1, 0, 1, 3], "charge_+2": {"change_in_formation_energy_meV": [343, 174, 0, -180, -363], "the_same_at_the_conduction_band_meV": [311, 164, 0, -182, -379], "mean_distance_from_Rh_to_its_5_nearest_O_Å": [1.968, 1.971, 1.974, 1.977, 1.98]}, "charge_+1": {"change_in_formation_energy_meV": [337, 168, 0, -166, -329], "the_same_at_the_conduction_band_meV": [321, 163, 0, -167, -337], "mean_distance_from_Rh_to_its_5_nearest_O_Å": [2.049, 2.053, 2.058, 2.062, 2.067]}, "charge_0": {"change_in_formation_energy_meV": [100, 53, 0, -58, -119], "mean_distance_from_Rh_to_its_4_nearest_O_Å": [2.114, 2.12, 2.127, 2.135, 2.143]}, "(+2/+1)_above_the_valence_band_eV": [0.745, 0.745, 0.751, 0.765, 0.785], "(+1/0)_above_the_valence_band_eV": [1.206, 1.329, 1.443, 1.552, 1.654]}, "uniaxial_stress_along_[1 0 0]_unless_another_is_named": {"strain_%": [-1.0, 0.0, 1.0], "stress_GPa": [-1.33, 0.0, 1.3], "volume_change_per_unit_strain": 0.29, "band_gap_eV": [2.506, 2.524, 2.507], "rise_of_the_valence_top_beyond_its_mean_slope_meV": [17, 0, 16], "charge_+2": {"direction": ["[1 0 0]", null, "[0 1 0]"], "change_in_formation_energy_meV": [57, 0, -56], "the_same_at_the_conduction_band_meV": [20, 0, -91], "mean_distance_from_Rh_to_its_5_nearest_O_Å": [1.973, 1.974, 1.975]}, "charge_+1": {"change_in_formation_energy_meV": [62, 0, -33], "the_same_at_the_conduction_band_meV": [44, 0, -50], "mean_distance_from_Rh_to_its_5_nearest_O_Å": [2.057, 2.058, 2.059]}, "charge_0": {"change_in_formation_energy_meV": [15, 0, -17], "mean_distance_from_Rh_to_its_4_nearest_O_Å": [2.125, 2.127, 2.13]}, "(+2/+1)_above_the_valence_band_eV": [0.757, 0.751, 0.775], "(+1/0)_above_the_valence_band_eV": [1.396, 1.443, 1.46]}}, "run_times": ["HSE06 relaxation and search for lower states of the perfect supercell, in the DFT code (300 atoms): 42 s on one H200.", "HSE06 relaxation and search for lower states, in the DFT code, 3 runs (300 atoms): 54 to 73 s each on one H100.", "HSE06 relaxations and searches for lower states under strain of the perfect supercell, in the DFT code, 4 runs (300 atoms): 83 to 149 s each on one H200.", "HSE06 relaxations and searches for lower states under strain, in the DFT code, 3 runs (300 atoms): 363 to 471 s each on one H100.", "DD-r²SCAN relaxation and search for lower states of the perfect supercell, in the DFT code (300 atoms): 66 s on one H200.", "DD-r²SCAN relaxation and search for lower states, in the DFT code, 3 runs (300 atoms): 81 to 116 s each on one H100.", "r²SCAN relaxation and search for lower states of the perfect supercell, in the DFT code (300 atoms): 86 s on 32 vCPUs (AMD EPYC).", "r²SCAN relaxation and search for lower states, in the DFT code, 3 runs (300 atoms): 292 to 466 s each on 32 vCPUs (AMD EPYC 9755)."]}